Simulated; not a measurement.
{"material": "R-3m Ba₃P₂O₈(0001) on P3₁21 GeO₂(10-10)", "family": "junctions of semiconductors and insulators", "design": {"substrate": "GeO2 P3_121", "film": "Ba3P2O8", "fit": 1}, "method": "One abrupt interface between two stoichiometric slabs in vacuum, at 0 K, with the film strained to the substrate. Indices are on the axes of each space group's standard setting. Each crystal was relaxed beforehand in r²SCAN+rVV10 in VASP. The learned potential PET-MAD ranked its faces and endings, and with D3 chose the arrangement, and but for magnetic metals and some other magnets set the film's thinning and inner displacements and each slab's far face, which DFT holds as they are. r²SCAN+rVV10 in our DFT code (PAW, 480 eV, dipole correction) relaxed up to 6 Å on each side of the interface, and the same atoms of each slab alone, for up to three pairs of endings. The values are those of the pair whose joined cell has the lowest energy in that DFT, once their unlike far faces are allowed for. The joined cells have the same atoms, and what one far face costs more than another is taken from single points of the same method, on slabs as wide as one repeat of the ending, which have those far faces, as the potential relaxed them, under the same top. Band edges are those of the unstrained bulk crystals in HSE06, plus any spin–orbit shift, lined up by the atoms' potentials in each slab's middle, and followed to the interface along any field there. The spin–orbit shifts of GeO₂ and Ba₃P₂O₈ are from r²SCAN in VASP.", "check_against_measurements": {"summary": "The valence offsets were compared with published measurements on 103 pairs, whatever face was measured, and the conduction offsets on 40, many of them derived from measured gaps. They were 0.91 and 0.93 eV off (root mean square). Half of the valence offsets were within 0.38 eV, but 19 missed by over 1 eV, and the worst by 3.9 eV. Sorted afterwards, those with a face that is said to be made neutral by a partly filled plane, or with a warning of a field, did no better than predicting no change, and those with a gap of over 6 eV were about 1.2 eV off. The work and the dipole are unchecked. About a fifth of the library was added after this comparison: most of its magnets, ordered alloys and semimetals, every crystal of over 24 atoms, and those with Pr, Nd or a noble gas.", "properties": {"valence offset": {"bar": "missed, with a mean error in a change of 0.92 eV, against a bar of 0.35 and 1.76 for predicting no change", "least_change_taken_as_resolved": "0.95 eV"}, "conduction offset": {"bar": "missed, with a mean error in a change of 0.70 eV, against a bar of 0.35 and 1.42 for predicting no change", "least_change_taken_as_resolved": "0.95 eV"}}}, "known_limit": "Our DFT code often warns that a k-mesh, which is shifted off Γ, lacks the crystal's symmetry. For 107 bulk crystals with that warning, the HSE06 gaps were within 0.1 eV of VASP's. Its effect on the slabs is untested.", "warnings": ["Nothing tests how far the two crystals would react in time, or whether this interface could be grown. Other faces, endings or oxygen contents can give very different values."], "caution": "Some of these results are doubtful; see the notes after them.", "substrate": {"formula": "GeO2", "space_group": "P3_121", "lattice_lengths_A": [4.927, 4.927, 5.651], "face": "(10-10)", "cells_in_the_ending": 1, "outer_planes_before_relaxing": "O, Ge at 0.4 Å, O at 0.7 Å, O at 1.7 Å", "on_the_relaxed_bare_face": "each element's outermost atom lies at a depth of 0.0 Å for O and 0.9 Å for Ge", "hse06_gap_eV": 5.43, "r2scan_rvv10_gap_without_spin_orbit_coupling_eV": 4.14, "spin_orbit_coupling_included": true, "bare_ionisation_energy_eV": 9.72, "bare_electron_affinity_eV": 4.29}, "film": {"formula": "Ba3P2O8", "space_group": "R-3m", "lattice_lengths_A": [5.575, 5.575, 20.902], "face": "(0001)", "cells_in_the_ending": 1, "outer_planes_before_relaxing": "Ba, O₃ at 0.5 Å, P at 1.1 Å, BaO₂ at 2.6 Å", "on_the_relaxed_bare_face": "each element's outermost atom lies at a depth of 0.0 Å for Ba, 0.4 Å for O and 0.9 Å for P", "note": "The lattice lengths are the unstrained crystal's, and the bare levels the strained film's.", "hse06_gap_eV": 7.06, "r2scan_rvv10_gap_without_spin_orbit_coupling_eV": 5.98, "spin_orbit_coupling_included": true, "bare_ionisation_energy_eV": 5.4, "bare_electron_affinity_eV": -1.66}, "fit": "2 cells of Ba₃P₂O₈(0001) on 2 of GeO₂(10-10), with [1-210] along [0001], in 55.7 Å² and 168 atoms; the film is strained by +2.1% and +1.4% in the plane and −0.9% along its normal", "values": {"valence_offset_eV": 1.61, "conduction_offset_eV": 3.24, "work_of_separation_J_per_m2": 0.57, "shortest_distance_across_A": 1.83, "interface_dipole_eV": -2.71, "alignment": "staggered (type II), with the lower conduction edge in GeO₂ and the higher valence edge in Ba₃P₂O₈"}, "standard_errors": {}, "definitions": {"valence_offset_eV": "The film's valence edge less the substrate's.", "conduction_offset_eV": "The film's conduction edge less the substrate's.", "work_of_separation_J_per_m2": "The energy to part the interface into two relaxed slabs, with the film still strained.", "shortest_distance_across_A": "The shortest distance between an atom of the substrate and one of the film.", "interface_dipole_eV": "How far joining raises the film's levels against the substrate's, from where a common vacuum level puts them."}, "search": ["the learned potential PET-MAD, with D3's dispersion, relaxed 32 placings of 2 pairs of endings, and has a work of separation of 0.55 J/m² for this one", "GeO₂ ends, before relaxing and in one cell of its face, in O, Ge at 0.4 Å, O at 0.7 Å, O at 1.7 Å", "Ba₃P₂O₈ ends, before relaxing and in one cell of its face, in Ba, O₃ at 0.5 Å, P at 1.1 Å, BaO₂ at 2.6 Å"], "other_endings": null, "bonding": "shortest distance across 1.83 Å (O–Ge, the film's atom first); contacts within 1.17 times their covalent radii and 0.7 Å of both atoms' shortest: O–Ge 1.8 per nm² at 1.83 Å, Ba–O 5.4 per nm² at 2.69–3.28 Å", "structure": {"cell_A": [[0.0, 5.651, 0.0], [-9.855, 0.0, 0.0], [0.0, 0.0, 53.76]], "symbols": "O O Ge Ge O O O Ge O O O Ge Ge O O O Ge O O O Ge Ge O O O Ge O O O Ge Ge O O O Ge O O O Ge Ge O O O Ge O O O Ge Ge O O O Ge O O O Ge Ge O O O Ge O O O Ge Ge O O O Ge O O O Ge Ge O O O Ge O O O Ge Ge O O O Ge O Ba O O O P O Ba O P O O O Ba Ba O O O P O Ba O P O O O Ba Ba O O O P O Ba O P O O O Ba Ba O O O P O Ba O P O O O Ba Ba O O O P O Ba O P O O O Ba Ba O O O P O Ba O P O O O Ba", "substrate_atoms": 90, "positions_from_the_learned_potential_A": [[-3.64, 1.76, 6.65], [-3.05, 4.44, 7.05], [-1.57, 4.08, 7.79], [-3.81, 0.38, 7.53], [-0.53, 5.41, 7.9], [-1.14, 2.59, 8.48], [-3.1, 0.46, 9.21], [-2.22, 1.86, 9.7], [-3.2, 3.27, 10.06], [-1.17, 1.38, 11.01], [-0.55, 4.26, 11.37], [-3.83, 3.77, 11.61], [-1.36, 0.0, 12.06], [-3.02, 5.16, 12.3], [-3.63, 2.37, 12.65], [-0.74, 0.49, 13.62], [-4.66, 1.88, 13.97], [-0.74, 3.28, 14.32], [-3.63, 1.4, 15.29], [-3.02, 4.26, 15.64], [-1.36, 3.77, 15.88], [-3.83, 0.0, 16.33], [-0.56, 5.16, 16.57], [-1.17, 2.37, 16.92], [-3.2, 0.49, 17.89], [-2.2, 1.88, 18.24], [-3.2, 3.28, 18.59], [-1.17, 1.4, 19.56], [-0.56, 4.26, 19.91], [-3.83, 3.77, 20.14], [-1.36, 0.0, 20.6], [-3.02, 5.16, 20.83], [-3.63, 2.37, 21.19], [-0.7, 0.48, 22.15], [-4.66, 1.87, 22.5], [-0.85, 3.22, 22.92], [-3.82, 1.54, 23.99], [-3.11, 4.62, 23.89], [-1.64, 3.84, 24.33], [-4.01, 0.02, 25.03], [-0.71, 5.17, 25.07], [-1.7, 2.67, 25.66], [-3.66, 0.92, 26.51], [-3.22, 2.62, 26.55], [-4.14, 4.02, 26.23], [-8.57, 1.76, 6.65], [-7.98, 4.44, 7.05], [-6.49, 4.08, 7.79], [-8.73, 0.38, 7.53], [-5.45, 5.41, 7.9], [-6.06, 2.59, 8.48], [-8.03, 0.46, 9.21], [-7.14, 1.86, 9.7], [-8.13, 3.27, 10.06], [-6.1, 1.38, 11.01], [-5.48, 4.26, 11.37], [-8.76, 3.77, 11.61], [-6.29, 0.0, 12.06], [-7.95, 5.16, 12.3], [-8.56, 2.37, 12.65], [-5.66, 0.49, 13.62], [-9.59, 1.88, 13.97], [-5.66, 3.28, 14.32], [-8.56, 1.4, 15.29], [-7.95, 4.26, 15.64], [-6.29, 3.77, 15.88], [-8.75, 0.0, 16.33], [-5.49, 5.16, 16.57], [-6.1, 2.37, 16.92], [-8.13, 0.49, 17.89], [-7.13, 1.88, 18.24], [-8.13, 3.28, 18.59], [-6.1, 1.4, 19.56], [-5.49, 4.26, 19.91], [-8.75, 3.77, 20.14], [-6.29, 0.0, 20.6], [-7.95, 5.16, 20.83], [-8.56, 2.37, 21.19], [-5.66, 0.49, 22.15], [-9.62, 1.91, 22.5], [-5.67, 3.32, 22.67], [-8.65, 1.44, 23.88], [-8.02, 4.32, 23.88], [-6.31, 3.94, 24.13], [-8.9, 4.8, 25.32], [-5.75, 5.42, 24.85], [-6.38, 2.61, 25.33], [-8.25, 0.47, 26.3], [-8.01, 1.98, 25.41], [-8.85, 3.29, 26.25], [-8.95, 3.91, 47.11], [-1.66, 5.18, 46.69], [-1.65, 2.66, 46.7], [-3.84, 3.91, 46.68], [-2.38, 3.91, 46.16], [-2.37, 3.9, 44.62], [-0.74, 1.09, 44.68], [-8.96, 3.91, 44.63], [-8.95, 3.91, 43.09], [-9.68, 2.65, 42.57], [-9.69, 5.18, 42.58], [-2.56, 1.08, 42.58], [-2.38, 3.91, 42.04], [-0.74, 1.09, 40.33], [-3.29, 2.35, 39.8], [-3.29, 5.47, 39.8], [-0.56, 3.92, 39.79], [-8.95, 3.91, 39.28], [-4.01, 1.08, 37.74], [-2.38, 3.91, 37.73], [-0.74, 1.09, 37.73], [-0.74, 1.09, 36.19], [-1.47, 5.47, 35.67], [-1.47, 2.36, 35.67], [-9.13, 1.08, 35.68], [-4.02, 1.09, 35.14], [-2.38, 3.91, 33.43], [-0.03, 2.32, 32.92], [-0.01, 5.44, 32.98], [-2.2, 1.04, 32.86], [-0.73, 1.04, 32.39], [-0.64, 0.97, 30.86], [-4.09, 1.19, 30.76], [-2.42, 3.46, 30.7], [-2.3, 3.92, 29.24], [-2.96, 2.69, 28.36], [-3.07, 5.18, 28.94], [-0.85, 3.99, 28.77], [-0.52, 1.05, 28.23], [-4.03, 1.09, 47.11], [-6.58, 2.35, 46.69], [-6.58, 5.48, 46.7], [-8.76, 1.09, 46.68], [-7.31, 1.09, 46.16], [-7.29, 1.08, 44.62], [-5.67, 3.92, 44.68], [-4.03, 1.09, 44.63], [-4.02, 1.09, 43.09], [-4.75, 5.47, 42.57], [-4.76, 2.36, 42.58], [-7.49, 3.91, 42.58], [-7.31, 1.09, 42.04], [-5.66, 3.91, 40.33], [-8.22, 5.18, 39.8], [-8.21, 2.64, 39.8], [-5.48, 1.1, 39.79], [-4.02, 1.09, 39.28], [-8.94, 3.91, 37.74], [-7.31, 1.09, 37.73], [-5.67, 3.92, 37.73], [-5.67, 3.91, 36.19], [-6.39, 2.65, 35.67], [-6.4, 5.18, 35.67], [-4.2, 3.91, 35.68], [-8.95, 3.91, 35.14], [-7.31, 1.09, 33.43], [-4.9, 5.24, 32.91], [-4.9, 2.71, 32.91], [-7.1, 3.97, 32.89], [-5.63, 3.97, 32.37], [-5.6, 4.0, 30.84], [-8.96, 3.88, 30.86], [-7.15, 1.34, 30.96], [-7.27, 1.22, 29.43], [-8.02, 5.57, 29.07], [-8.07, 2.41, 28.87], [-5.87, 1.2, 28.79], [-5.93, 4.16, 28.19]], "relaxed_positions_A": [[-3.64, 1.76, 6.65], [-3.05, 4.44, 7.05], [-1.57, 4.08, 7.79], [-3.81, 0.38, 7.53], [-0.53, 5.41, 7.9], [-1.14, 2.59, 8.48], [-3.1, 0.46, 9.21], [-2.22, 1.86, 9.7], [-3.2, 3.27, 10.06], [-1.17, 1.38, 11.01], [-0.55, 4.26, 11.37], [-3.83, 3.77, 11.61], [-1.36, 0.0, 12.06], [-3.02, 5.16, 12.3], [-3.63, 2.37, 12.65], [-0.74, 0.49, 13.62], [-4.66, 1.88, 13.97], [-0.74, 3.28, 14.32], [-3.63, 1.4, 15.29], [-3.02, 4.26, 15.64], [-1.36, 3.77, 15.88], [-3.83, 0.0, 16.33], [-0.56, 5.16, 16.57], [-1.17, 2.37, 16.92], [-3.2, 0.49, 17.89], [-2.2, 1.88, 18.24], [-3.2, 3.28, 18.59], [-1.17, 1.4, 19.56], [-0.56, 4.26, 19.91], [-3.83, 3.77, 20.14], [-1.36, 0.0, 20.6], [-3.02, 5.16, 20.83], [-3.63, 2.37, 21.19], [-0.7, 0.48, 22.14], [-4.65, 1.88, 22.51], [-0.86, 3.22, 22.9], [-3.81, 1.53, 23.98], [-3.12, 4.62, 23.86], [-1.65, 3.84, 24.32], [-4.01, 0.01, 25.03], [-0.72, 5.18, 25.03], [-1.7, 2.67, 25.64], [-3.67, 0.93, 26.5], [-3.21, 2.62, 26.54], [-4.12, 4.03, 26.21], [-8.57, 1.76, 6.65], [-7.98, 4.44, 7.05], [-6.49, 4.08, 7.79], [-8.73, 0.38, 7.53], [-5.45, 5.41, 7.9], [-6.06, 2.59, 8.48], [-8.03, 0.46, 9.21], [-7.14, 1.86, 9.7], [-8.13, 3.27, 10.06], [-6.1, 1.38, 11.01], [-5.48, 4.26, 11.37], [-8.76, 3.77, 11.61], [-6.29, 0.0, 12.06], [-7.95, 5.16, 12.3], [-8.56, 2.37, 12.65], [-5.66, 0.49, 13.62], [-9.59, 1.88, 13.97], [-5.66, 3.28, 14.32], [-8.56, 1.4, 15.29], [-7.95, 4.26, 15.64], [-6.29, 3.77, 15.88], [-8.75, 0.0, 16.33], [-5.49, 5.16, 16.57], [-6.1, 2.37, 16.92], [-8.13, 0.49, 17.89], [-7.13, 1.88, 18.24], [-8.13, 3.28, 18.59], [-6.1, 1.4, 19.56], [-5.49, 4.26, 19.91], [-8.75, 3.77, 20.14], [-6.29, 0.0, 20.6], [-7.95, 5.16, 20.83], [-8.56, 2.37, 21.19], [-5.66, 0.49, 22.14], [-9.62, 1.91, 22.5], [-5.68, 3.31, 22.65], [-8.64, 1.44, 23.87], [-8.02, 4.33, 23.84], [-6.31, 3.95, 24.12], [-8.9, 4.82, 25.28], [-5.76, 5.42, 24.84], [-6.38, 2.61, 25.31], [-8.26, 0.48, 26.29], [-8.01, 1.99, 25.41], [-8.86, 3.31, 26.22], [-8.95, 3.92, 47.12], [-1.66, 5.18, 46.7], [-1.65, 2.66, 46.71], [-3.84, 3.92, 46.69], [-2.38, 3.92, 46.17], [-2.37, 3.91, 44.62], [-0.74, 1.1, 44.69], [-8.96, 3.92, 44.64], [-8.95, 3.92, 43.09], [-9.68, 2.65, 42.58], [-9.69, 5.19, 42.58], [-2.56, 1.09, 42.59], [-2.38, 3.92, 42.05], [-0.74, 1.1, 40.34], [-3.29, 2.36, 39.81], [-3.29, 5.48, 39.8], [-0.56, 3.93, 39.8], [-8.95, 3.92, 39.28], [-4.01, 1.09, 37.75], [-2.38, 3.92, 37.74], [-0.74, 1.1, 37.74], [-0.74, 1.1, 36.2], [-1.47, 5.48, 35.68], [-1.47, 2.36, 35.68], [-9.13, 1.09, 35.68], [-4.02, 1.09, 35.14], [-2.38, 3.92, 33.43], [-0.03, 2.33, 32.9], [-0.01, 5.44, 32.95], [-2.21, 1.04, 32.84], [-0.73, 1.04, 32.37], [-0.64, 0.98, 30.84], [-4.1, 1.2, 30.77], [-2.42, 3.47, 30.68], [-2.31, 3.92, 29.24], [-2.95, 2.69, 28.35], [-3.09, 5.17, 28.92], [-0.86, 3.99, 28.75], [-0.52, 1.05, 28.24], [-4.03, 1.09, 47.12], [-6.58, 2.36, 46.7], [-6.58, 5.49, 46.71], [-8.76, 1.09, 46.69], [-7.31, 1.09, 46.17], [-7.29, 1.08, 44.62], [-5.67, 3.93, 44.69], [-4.03, 1.09, 44.64], [-4.02, 1.1, 43.09], [-4.75, 5.48, 42.58], [-4.76, 2.36, 42.58], [-7.49, 3.91, 42.59], [-7.31, 1.09, 42.05], [-5.66, 3.92, 40.34], [-8.22, 5.18, 39.81], [-8.21, 2.65, 39.8], [-5.48, 1.1, 39.8], [-4.02, 1.09, 39.28], [-8.94, 3.91, 37.75], [-7.31, 1.09, 37.74], [-5.67, 3.92, 37.74], [-5.67, 3.92, 36.2], [-6.39, 2.65, 35.68], [-6.4, 5.19, 35.68], [-4.2, 3.91, 35.68], [-8.95, 3.92, 35.14], [-7.31, 1.1, 33.43], [-4.9, 5.24, 32.89], [-4.91, 2.72, 32.89], [-7.1, 3.99, 32.88], [-5.63, 3.98, 32.36], [-5.61, 4.01, 30.82], [-8.96, 3.88, 30.86], [-7.16, 1.37, 30.94], [-7.27, 1.23, 29.42], [-8.01, 5.57, 29.06], [-8.07, 2.42, 28.83], [-5.87, 1.22, 28.77], [-5.92, 4.17, 28.2]], "largest_force_eV_per_A": 0.049}, "notes_on_the_results": {"warnings": ["Alone, the slab of GeO₂ has states deep in its gap, as a face that isn't fully reconstructed does. Its bare levels, the dipole and the work may therefore be far from a real surface's, and so may the line-up where the crystals hardly bond.", "The joined cell has rearranged, moving an atom of Ge in GeO₂ by 1.6 Å, and another search could end elsewhere.", "Alone, the slab of GeO₂ has rearranged, moving an atom of Ge by 1.6 Å. Its bare levels are that slab's, and the work is measured against it.", "The comparison with measurements ranked the pairs of endings by their works of separation less the learned potential's costs of cutting their faces, and wasn't repeated with this ranking."], "why_null": "Values of other_endings that aren't known to be sound are left out."}, "run_times": ["structure search with the learned potential PET-MAD and D3 (168 atoms): 648 s on 16 vCPUs (AMD EPYC).", "r²SCAN+rVV10 potentials and edges of a bulk crystal in our DFT code, 2 runs (9 to 13 atoms): 4 to 5 s each on 16 vCPUs (AMD EPYC).", "HSE06 band edges of a bulk crystal in our DFT code, 2 runs (9 to 13 atoms): 9 to 21 s each on 16 vCPUs (AMD EPYC, Intel Xeon).", "r²SCAN+rVV10 relaxation of a slab in our DFT code, 5 runs (78 to 168 atoms): 41 to 1,013 s each on 16 vCPUs (AMD EPYC, Intel Xeon).", "r²SCAN+rVV10 single point of a slab in our DFT code, 5 runs (78 to 168 atoms): 52 to 258 s each on 16 vCPUs (Intel Xeon).", "r²SCAN+rVV10 single points of two or three slabs that differ in their far faces, for the ranking, in our DFT code (45 to 54 atoms): 182 s on 16 vCPUs (Intel Xeon).", "HSE06 band edges of GeO₂, at listed points and over the zone, in our DFT code (9 atoms): 12 s on 16 vCPUs (Intel Xeon).", "HSE06 band edges of Ba₃P₂O₈, at listed points and over the zone, in our DFT code (13 atoms): 19 s on 16 vCPUs (AMD EPYC)."]}